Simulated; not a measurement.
{"material": "I-42d ZnGeP₂(110) on F-43m TbNiSb(110)", "family": "junctions of semiconductors and insulators", "design": {"substrate": "TbNiSb", "film": "ZnGeP2", "fit": 1}, "method": "One abrupt interface between two stoichiometric slabs in vacuum, at 0 K, with the film strained to the substrate. Indices are on the axes of each space group's standard setting. Each crystal was relaxed beforehand in r²SCAN+rVV10 in VASP. The learned potential PET-MAD ranked its faces and endings, and with D3 chose the arrangement, and but for magnetic metals and some other magnets set the film's thinning and inner displacements and each slab's far face, which DFT holds as they are. r²SCAN+rVV10 in our DFT code (PAW, 480 eV, dipole correction) relaxed up to 6 Å on each side of the interface, and the same atoms of each slab alone, for up to three pairs of endings. The values are those of the pair with the highest work of separation less the cost of its two cuts, which is the potential's less what the bare slabs gain in DFT. Band edges are those of the unstrained bulk crystals in HSE06, plus any spin–orbit shift from r²SCAN in VASP, lined up by the atoms' potentials in each slab's middle, and followed to the interface along any field there.", "check_against_measurements": {"summary": "The valence offsets were compared with published measurements on 103 pairs, whatever face was measured, and the conduction offsets on 40, many of them derived from measured gaps. They were 0.91 and 0.93 eV off (root mean square). Half of the valence offsets were within 0.38 eV, but 19 missed by over 1 eV, and the worst by 3.9 eV. Sorted afterwards, those with a face that is said to be made neutral by a partly filled plane, or with a warning of a field, did no better than predicting no change, and those with a gap of over 6 eV were about 1.2 eV off. The work and the dipole are unchecked. About a fifth of the library was added after this comparison: most of its magnets, ordered alloys and semimetals, every crystal of over 24 atoms, and those with Pr, Nd or a noble gas.", "properties": {"valence offset": {"bar": "missed, with a mean error in a change of 0.92 eV, against a bar of 0.35 and 1.76 for predicting no change", "least_change_taken_as_resolved": "0.95 eV"}, "conduction offset": {"bar": "missed, with a mean error in a change of 0.70 eV, against a bar of 0.35 and 1.42 for predicting no change", "least_change_taken_as_resolved": "0.95 eV"}}}, "known_limit": "Where our DFT code holds a lanthanide's 4f shell in the core, it uses pslibrary's PAW files with an added f projector. That projector was set by agreement with VASP, so a repeat in VASP isn't wholly independent. Our DFT code often warns that a k-mesh, which is shifted off Γ, lacks the crystal's symmetry. For 107 bulk crystals with that warning, the HSE06 gaps were within 0.1 eV of VASP's. Its effect on the slabs is untested.", "warnings": ["The 4f electrons of Tb are held in the core, as for a trivalent atom, by pslibrary's PAW files with an added f projector that was set by agreement with VASP.", "Nothing tests how far the two crystals would react in time, or whether this interface could be grown. Other faces, endings or oxygen contents can give very different values."], "caution": "Some of these results are doubtful; see the notes after them.", "substrate": {"formula": "TbNiSb", "space_group": "F-43m", "lattice_lengths_A": [6.316, 6.316, 6.316], "face": "(110)", "cells_in_the_ending": 1, "outer_planes_before_relaxing": "TbNiSb, TbNiSb at 2.2 Å", "on_the_relaxed_bare_face": "each element's outermost atom lies at a depth of 0.0 Å for Sb, 0.1 Å for Tb and 0.3 Å for Ni", "hse06_gap_eV": 0.45, "r2scan_rvv10_gap_without_spin_orbit_coupling_eV": 0.43, "spin_orbit_coupling_included": true, "bare_ionisation_energy_eV": 3.84, "bare_electron_affinity_eV": 3.4}, "film": {"formula": "ZnGeP2", "space_group": "I-42d", "lattice_lengths_A": [5.432, 5.432, 10.681], "face": "(110)", "cells_in_the_ending": 1, "outer_planes_before_relaxing": "ZnGeP₂, ZnGeP₂ at 1.9 Å", "on_the_relaxed_bare_face": "each element's outermost atom lies at a depth of 0.0 Å for P, 0.7 Å for Zn and 0.7 Å for Ge", "note": "The lattice lengths are the unstrained crystal's, and the bare levels the strained film's.", "hse06_gap_eV": 1.87, "r2scan_rvv10_gap_without_spin_orbit_coupling_eV": 1.39, "spin_orbit_coupling_included": true, "bare_ionisation_energy_eV": 5.73, "bare_electron_affinity_eV": 3.87}, "fit": "2 cells of ZnGeP₂(110) on 3 of TbNiSb(110), with [1-10] along [1-1-2], in 84.6 Å² and 186 atoms; the film is strained by +2.4% and +0.7% in the plane and −0.9% along its normal", "values": {"valence_offset_eV": -0.5, "conduction_offset_eV": 0.92, "work_of_separation_J_per_m2": 1.55, "shortest_distance_across_A": 2.27, "interface_dipole_eV": 1.39, "alignment": "straddling (type I), with the lower conduction edge in TbNiSb and the higher valence edge in TbNiSb"}, "standard_errors": {}, "definitions": {"valence_offset_eV": "The film's valence edge less the substrate's.", "conduction_offset_eV": "The film's conduction edge less the substrate's.", "work_of_separation_J_per_m2": "The energy to part the interface into two relaxed slabs, with the film still strained.", "shortest_distance_across_A": "The shortest distance between an atom of the substrate and one of the film.", "interface_dipole_eV": "How far joining raises the film's levels against the substrate's, from where a common vacuum level puts them."}, "search": ["the learned potential PET-MAD, with D3's dispersion, relaxed 32 placings, and has a work of separation of 1.64 J/m² for this one", "TbNiSb ends, before relaxing and in one cell of its face, in TbNiSb, TbNiSb at 2.2 Å", "ZnGeP₂ ends, before relaxing and in one cell of its face, in ZnGeP₂, ZnGeP₂ at 1.9 Å", "the potential has no spin, and was given Y in place of Tb"], "other_endings": [], "bonding": "shortest distance across 2.27 Å (P–Ni, the film's atom first); contacts within 1.17 times their covalent radii and 0.7 Å of both atoms' shortest: P–Ni 1.2 per nm² at 2.27 Å, Ge–Ni 2.4 per nm² at 2.38–2.48 Å, P–Sb 1.2 per nm² at 2.71 Å, Ge–Tb 2.4 per nm² at 2.73–2.99 Å, P–Tb 5.9 per nm² at 2.80–3.26 Å, Zn–Sb 2.4 per nm² at 2.81–2.83 Å, Zn–Tb 1.2 per nm² at 3.30 Å", "structure": {"cell_A": [[4.466, 6.316, 0.0], [-8.932, 6.316, 0.0], [0.0, 0.0, 57.6]], "symbols": "Tb Ni Sb Tb Ni Sb Tb Ni Sb Tb Ni Sb Tb Ni Sb Tb Ni Sb Tb Ni Sb Tb Ni Sb Tb Ni Sb Tb Ni Sb Tb Ni Sb Tb Ni Sb Tb Ni Sb Tb Ni Sb Tb Ni Sb Tb Ni Sb Tb Ni Sb Tb Ni Sb Tb Ni Sb Tb Ni Sb Tb Ni Sb Tb Ni Sb Tb Ni Sb Tb Ni Sb Tb Ni Sb Tb Ni Sb Tb Ni Sb Tb Ni Sb Tb Ni Sb Tb Ni Sb P Zn Ge P P Zn Ge P P Zn Ge P P Zn Ge P P Zn Ge P P Zn Ge P P Zn Ge P P Zn Ge P P Zn Ge P P Zn Ge P P Zn Ge P P Zn Ge P P Zn Ge P P Zn Ge P P Zn Ge P P Zn Ge P P Zn Ge P P Zn Ge P P Zn Ge P P Zn Ge P P Zn Ge P P Zn Ge P P Zn Ge P P Zn Ge P", "substrate_atoms": 90, "positions_from_the_learned_potential_A": [[-2.24, 9.52, 7.08], [-4.47, 7.83, 7.27], [-2.23, 6.38, 7.02], [-4.47, 6.31, 9.33], [-2.23, 11.03, 9.32], [-4.47, 9.49, 9.3], [-2.23, 9.47, 11.55], [-4.47, 7.89, 11.55], [-2.23, 6.32, 11.55], [-4.47, 6.32, 13.78], [-6.7, 4.74, 13.78], [-4.47, 9.47, 13.78], [-2.23, 9.47, 16.02], [-4.47, 7.89, 16.02], [-2.23, 6.32, 16.02], [-4.47, 6.32, 18.25], [-6.7, 4.74, 18.25], [-4.47, 9.47, 18.25], [-2.23, 9.47, 20.48], [-4.47, 7.89, 20.48], [-2.23, 6.32, 20.48], [-4.48, 6.32, 22.7], [-6.7, 4.74, 22.68], [-4.48, 9.46, 22.7], [-2.21, 9.45, 24.86], [-4.49, 7.89, 24.94], [-2.33, 6.31, 24.94], [-4.51, 6.53, 27.4], [-6.54, 4.7, 27.1], [-4.37, 9.64, 26.97], [2.23, 3.2, 7.08], [-0.0, 1.51, 7.27], [-6.7, 6.38, 7.02], [-4.47, 12.63, 9.33], [2.23, 4.71, 9.32], [-0.0, 3.17, 9.3], [-6.7, 9.47, 11.55], [0.0, 1.58, 11.55], [-6.7, 6.32, 11.55], [0.0, 0.0, 13.78], [2.23, 4.74, 13.78], [0.0, 3.16, 13.78], [2.23, 3.16, 16.02], [0.0, 1.58, 16.02], [-6.7, 6.32, 16.02], [0.0, 0.0, 18.25], [2.23, 4.74, 18.25], [0.0, 3.16, 18.25], [-6.7, 9.47, 20.48], [0.0, 1.58, 20.48], [-6.7, 6.32, 20.48], [-4.46, 12.62, 22.73], [2.24, 4.74, 22.72], [0.02, 3.15, 22.7], [2.22, 3.18, 24.97], [0.02, 1.55, 24.96], [-6.66, 6.32, 25.0], [-8.78, 6.49, 27.42], [2.05, 4.82, 27.23], [-0.07, 3.22, 27.06], [-2.24, 3.2, 7.08], [-0.0, 7.83, 7.27], [2.23, 6.38, 7.02], [0.0, 6.31, 9.33], [-2.23, 4.71, 9.32], [-4.47, 3.17, 9.3], [-2.23, 3.16, 11.55], [0.0, 7.89, 11.55], [2.23, 6.32, 11.55], [0.0, 6.32, 13.78], [-2.23, 4.74, 13.78], [-0.0, 9.47, 13.78], [-2.23, 3.16, 16.02], [0.0, 7.89, 16.02], [2.23, 6.32, 16.02], [0.0, 6.32, 18.25], [-2.23, 4.74, 18.25], [-0.0, 9.47, 18.25], [-2.23, 3.16, 20.48], [0.0, 7.89, 20.48], [2.23, 6.32, 20.48], [0.01, 6.31, 22.73], [-2.24, 4.75, 22.68], [-4.46, 3.16, 22.67], [-2.21, 3.16, 24.87], [0.03, 7.94, 24.88], [2.28, 6.33, 25.01], [-0.13, 6.44, 27.06], [-2.31, 4.77, 27.15], [-4.43, 3.31, 27.07], [-5.22, 4.94, 50.58], [3.5, 5.83, 49.9], [-0.9, 9.16, 49.87], [-0.7, 1.85, 50.36], [-6.21, 8.04, 48.41], [-6.18, 5.66, 48.48], [-4.01, 8.86, 48.4], [-3.96, 11.21, 48.36], [-0.65, 1.74, 46.49], [-0.64, 8.85, 46.47], [3.84, 5.71, 46.47], [-5.08, 4.92, 46.48], [-3.96, 11.23, 44.59], [-3.98, 8.85, 44.57], [-6.21, 5.69, 44.57], [-6.21, 8.04, 44.56], [-5.1, 4.88, 42.68], [3.84, 5.69, 42.67], [-0.63, 8.85, 42.67], [-0.61, 1.75, 42.66], [-6.19, 8.07, 40.78], [-6.21, 5.69, 40.77], [-3.98, 8.85, 40.77], [-3.98, 11.2, 40.75], [-0.63, 1.73, 38.88], [-0.63, 8.85, 38.86], [3.84, 5.7, 38.86], [-5.08, 4.91, 38.85], [-3.96, 11.23, 36.97], [-3.98, 8.85, 36.96], [-6.21, 5.69, 36.96], [-6.21, 8.04, 36.95], [-5.1, 4.88, 35.07], [3.84, 5.69, 35.06], [-0.63, 8.85, 35.06], [-0.61, 1.75, 35.04], [-6.15, 8.06, 33.17], [-6.14, 5.68, 33.12], [-3.94, 8.85, 33.14], [-3.89, 11.2, 33.26], [-0.59, 1.78, 31.29], [1.7, 2.47, 31.21], [3.79, 5.77, 31.53], [-5.07, 4.83, 31.2], [-4.26, 11.17, 29.67], [-4.49, 8.83, 29.57], [-6.48, 5.41, 29.39], [-6.56, 7.72, 29.18], [1.47, 4.94, 50.58], [-3.2, 5.83, 49.9], [1.33, 2.84, 49.87], [-2.94, 8.17, 50.36], [0.49, 8.04, 48.41], [0.52, 5.66, 48.48], [-1.77, 2.55, 48.4], [-1.73, 4.9, 48.36], [-2.88, 8.06, 46.49], [1.59, 2.53, 46.47], [-2.86, 5.71, 46.47], [1.62, 4.92, 46.48], [-1.73, 4.91, 44.59], [-1.75, 2.54, 44.57], [0.49, 5.69, 44.57], [0.49, 8.04, 44.56], [1.6, 4.88, 42.68], [-2.86, 5.69, 42.67], [1.61, 2.54, 42.67], [-2.84, 8.07, 42.66], [0.51, 8.07, 40.78], [0.49, 5.69, 40.77], [-1.74, 2.54, 40.77], [-1.75, 4.88, 40.75], [-2.86, 8.04, 38.88], [1.6, 2.54, 38.86], [-2.86, 5.7, 38.86], [1.62, 4.91, 38.85], [-1.73, 4.91, 36.97], [-1.75, 2.54, 36.96], [0.49, 5.69, 36.96], [0.49, 8.04, 36.95], [1.6, 4.88, 35.07], [-2.86, 5.69, 35.06], [1.61, 2.54, 35.06], [-2.84, 8.07, 35.04], [0.48, 8.05, 33.15], [0.39, 5.7, 33.21], [-1.77, 2.56, 33.15], [-1.82, 4.91, 33.09], [-2.9, 8.06, 31.16], [-0.59, 8.8, 31.14], [-2.87, 5.71, 31.13], [1.65, 4.87, 31.43], [-1.59, 5.08, 29.23], [-1.63, 2.72, 29.35], [1.09, 5.56, 29.32], [0.68, 8.11, 29.26]], "relaxed_positions_A": [[-2.24, 9.52, 7.08], [-4.47, 7.83, 7.27], [-2.23, 6.38, 7.02], [-4.47, 6.31, 9.33], [-2.23, 11.03, 9.32], [-4.47, 9.49, 9.3], [-2.23, 9.47, 11.55], [-4.47, 7.89, 11.55], [-2.23, 6.32, 11.55], [-4.47, 6.32, 13.78], [-6.7, 4.74, 13.78], [-4.47, 9.47, 13.78], [-2.23, 9.47, 16.02], [-4.47, 7.89, 16.02], [-2.23, 6.32, 16.02], [-4.47, 6.32, 18.25], [-6.7, 4.74, 18.25], [-4.47, 9.47, 18.25], [-2.23, 9.47, 20.48], [-4.47, 7.89, 20.48], [-2.23, 6.32, 20.48], [-4.5, 6.32, 22.71], [-6.71, 4.74, 22.71], [-4.48, 9.47, 22.71], [-2.23, 9.46, 24.92], [-4.5, 7.91, 24.96], [-2.33, 6.33, 24.93], [-4.5, 6.49, 27.33], [-6.61, 4.67, 27.16], [-4.49, 9.66, 26.98], [2.23, 3.2, 7.08], [-0.0, 1.51, 7.27], [-6.7, 6.38, 7.02], [-4.47, 12.63, 9.33], [2.23, 4.71, 9.32], [-0.0, 3.17, 9.3], [-6.7, 9.47, 11.55], [0.0, 1.58, 11.55], [-6.7, 6.32, 11.55], [0.0, 0.0, 13.78], [2.23, 4.74, 13.78], [0.0, 3.16, 13.78], [2.23, 3.16, 16.02], [0.0, 1.58, 16.02], [-6.7, 6.32, 16.02], [0.0, 0.0, 18.25], [2.23, 4.74, 18.25], [0.0, 3.16, 18.25], [-6.7, 9.47, 20.48], [0.0, 1.58, 20.48], [-6.7, 6.32, 20.48], [-4.48, 12.63, 22.73], [2.22, 4.74, 22.7], [-0.0, 3.15, 22.69], [2.17, 3.16, 24.93], [-0.01, 1.54, 24.94], [-6.71, 6.31, 25.01], [-8.92, 6.47, 27.4], [2.08, 4.8, 27.17], [-0.09, 3.21, 27.05], [-2.24, 3.2, 7.08], [-0.0, 7.83, 7.27], [2.23, 6.38, 7.02], [0.0, 6.31, 9.33], [-2.23, 4.71, 9.32], [-4.47, 3.17, 9.3], [-2.23, 3.16, 11.55], [0.0, 7.89, 11.55], [2.23, 6.32, 11.55], [0.0, 6.32, 13.78], [-2.23, 4.74, 13.78], [0.0, 9.47, 13.78], [-2.23, 3.16, 16.02], [0.0, 7.89, 16.02], [2.23, 6.32, 16.02], [0.0, 6.32, 18.25], [-2.23, 4.74, 18.25], [0.0, 9.47, 18.25], [-2.23, 3.16, 20.48], [0.0, 7.89, 20.48], [2.23, 6.32, 20.48], [-0.0, 6.32, 22.73], [-2.24, 4.76, 22.68], [-4.48, 3.17, 22.68], [-2.24, 3.16, 24.87], [-0.01, 7.95, 24.92], [2.23, 6.33, 25.0], [-0.15, 6.42, 27.1], [-2.35, 4.8, 27.12], [-4.4, 3.29, 27.12], [-5.12, 4.93, 50.62], [3.6, 5.82, 49.94], [-0.79, 9.15, 49.91], [-0.6, 1.84, 50.4], [-6.1, 8.03, 48.45], [-6.07, 5.65, 48.52], [-3.9, 8.85, 48.44], [-3.86, 11.2, 48.4], [-0.54, 1.73, 46.53], [-0.54, 8.84, 46.51], [3.95, 5.7, 46.51], [-4.97, 4.91, 46.52], [-3.85, 11.22, 44.63], [-3.87, 8.84, 44.62], [-6.1, 5.69, 44.62], [-6.11, 8.03, 44.6], [-4.99, 4.88, 42.73], [3.94, 5.69, 42.71], [-0.52, 8.84, 42.71], [-0.5, 1.74, 42.7], [-6.09, 8.06, 40.82], [-6.11, 5.69, 40.81], [-3.87, 8.84, 40.81], [-3.87, 11.19, 40.8], [-0.52, 1.72, 38.92], [-0.52, 8.84, 38.9], [3.95, 5.69, 38.9], [-4.97, 4.9, 38.89], [-3.85, 11.22, 37.01], [-3.87, 8.84, 37.0], [-6.1, 5.69, 37.0], [-6.11, 8.03, 36.99], [-4.99, 4.88, 35.11], [3.94, 5.69, 35.1], [-0.52, 8.84, 35.1], [-0.5, 1.74, 35.08], [-6.05, 8.05, 33.2], [-6.05, 5.68, 33.17], [-3.84, 8.85, 33.18], [-3.8, 11.19, 33.28], [-0.49, 1.76, 31.33], [1.79, 2.5, 31.27], [3.92, 5.74, 31.52], [-4.95, 4.8, 31.27], [-4.06, 11.17, 29.65], [-4.42, 8.82, 29.66], [-6.3, 5.45, 29.48], [-6.51, 7.74, 29.19], [1.58, 4.93, 50.62], [-3.1, 5.82, 49.94], [1.44, 2.83, 49.91], [-2.83, 8.16, 50.4], [0.6, 8.03, 48.45], [0.63, 5.65, 48.52], [-1.67, 2.54, 48.44], [-1.62, 4.89, 48.4], [-2.78, 8.05, 46.53], [1.7, 2.52, 46.51], [-2.75, 5.7, 46.51], [1.73, 4.91, 46.52], [-1.62, 4.9, 44.63], [-1.64, 2.53, 44.62], [0.6, 5.69, 44.62], [0.59, 8.03, 44.6], [1.71, 4.88, 42.73], [-2.76, 5.69, 42.71], [1.71, 2.53, 42.71], [-2.73, 8.06, 42.7], [0.61, 8.06, 40.82], [0.59, 5.69, 40.81], [-1.64, 2.53, 40.81], [-1.64, 4.88, 40.8], [-2.76, 8.03, 38.92], [1.71, 2.53, 38.9], [-2.75, 5.69, 38.9], [1.73, 4.9, 38.89], [-1.62, 4.9, 37.01], [-1.64, 2.53, 37.0], [0.6, 5.69, 37.0], [0.59, 8.03, 36.99], [1.71, 4.88, 35.11], [-2.76, 5.69, 35.1], [1.71, 2.53, 35.1], [-2.73, 8.06, 35.08], [0.59, 8.05, 33.18], [0.51, 5.69, 33.24], [-1.66, 2.56, 33.19], [-1.7, 4.9, 33.13], [-2.8, 8.04, 31.21], [-0.49, 8.77, 31.18], [-2.77, 5.68, 31.17], [1.75, 4.89, 31.41], [-1.56, 5.03, 29.24], [-1.56, 2.67, 29.41], [1.26, 5.54, 29.28], [0.73, 8.08, 29.26]], "largest_force_eV_per_A": 0.068}, "notes_on_the_results": {"warnings": ["The joined cell has next to no gap in r²SCAN, so the offsets depend on how the states there are filled."]}, "run_times": ["structure search with the learned potential PET-MAD and D3 (186 atoms): 314 s on 16 vCPUs (AMD EPYC).", "r²SCAN+rVV10 potentials and edges of a bulk crystal in our DFT code, 2 runs (3 to 8 atoms): 5 to 6 s each on 16 vCPUs (AMD EPYC).", "HSE06 band edges of a bulk crystal in our DFT code (3 atoms): 18 s on 16 vCPUs (AMD EPYC).", "HSE06 band edges of a bulk crystal in our DFT code (8 atoms): 21 s on 16 vCPUs (AMD EPYC).", "r²SCAN+rVV10 relaxation of a slab in our DFT code, 3 runs (90 to 186 atoms): 84 to 1,477 s each on 16 vCPUs (AMD EPYC, Intel Xeon).", "r²SCAN+rVV10 single point of a slab in our DFT code, 3 runs (90 to 186 atoms): 56 to 531 s each on 16 vCPUs (AMD EPYC)."]}